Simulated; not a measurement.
{"material": "amorphous Si₅₁La₄₉ oxynitride with 9% N", "family": "silicate, aluminate and oxynitride glasses", "design": {"Al": 0, "Mg": 0, "Sr": 0, "La": 49, "Y": 0, "Sc": 0, "Ta": 0, "Ti": 0, "nitrogen": 9}, "nominal_atomic_percent": {"Si": 19.03, "La": 18.29, "O": 57.04, "N": 5.64}, "method": "One small cell of this glass, which a learned potential quenched from the melt. r²SCAN in the DFT code relaxed the atoms without spin, in a cell whose volume the potential had set, and HSE06 was run on the result. A gap lies between a cell's highest filled and lowest empty levels at Γ, so tail and defect states count. The formation energy is from the elements' crystals and O₂ and N₂ molecules, with no correction. The quench is many orders of magnitude faster than any real melt's, and the glass has no hydrogen or pores, so a deposited film may be denser or lighter. This composition may crystallise, unmix or lose nitrogen when it is really melted.", "check_against_measurements": "None of these values has been checked against measurements.", "atoms_in_the_cell": {"La": 15, "N": 5, "O": 45, "Si": 15}, "shows_crystalline_order": false, "formation_energy_ev_per_atom": -3.165, "r2scan_gap_ev": 4.127, "hse06_gap_ev": 5.248, "relaxation": {"converged": true, "steps": 8, "energy_change_ev": -0.122, "largest_force_left_ev_per_angstrom": 0.036}, "structure_from_the_learned_potential": {"cubic_cell_side_angstrom": 10.548, "positions_angstrom": {"La": [[3.562, 5.624, 7.806], [5.755, 5.337, 4.788], [9.233, 8.357, 9.578], [10.521, 0.186, 2.141], [9.672, 0.195, 6.607], [9.582, 2.952, 9.559], [9.032, 5.598, 2.29], [6.301, 8.475, 2.184], [4.183, 1.701, 2.988], [4.622, 2.59, 9.911], [2.536, 1.541, 6.838], [9.849, 5.593, 6.481], [1.952, 6.87, 4.18], [4.858, 8.869, 5.556], [4.429, 9.234, 9.578]], "N": [[4.741, 7.199, 0.459], [7.576, 1.501, 5.451], [0.763, 1.82, 0.332], [8.873, 9.861, 4.343], [7.951, 1.491, 10.509]], "O": [[5.755, 0.644, 9.112], [5.987, 5.782, 7.152], [8.143, 1.327, 2.692], [10.222, 6.605, 0.359], [9.543, 6.935, 4.446], [1.351, 6.862, 6.546], [0.686, 4.377, 0.872], [6.17, 10.436, 3.815], [5.834, 8.296, 7.74], [9.08, 3.152, 7.247], [0.264, 8.888, 7.744], [2.856, 7.957, 8.314], [4.482, 10.072, 1.405], [2.26, 0.182, 2.502], [5.244, 4.765, 9.991], [7.106, 9.388, 10.498], [6.242, 7.477, 4.276], [6.841, 5.965, 1.519], [8.459, 3.591, 1.345], [0.495, 8.688, 3.327], [0.49, 1.231, 8.341], [2.502, 8.347, 1.108], [2.732, 0.463, 9.348], [2.962, 5.997, 2.319], [2.399, 9.417, 6.194], [6.982, 6.644, 9.537], [0.84, 2.667, 2.822], [3.835, 6.386, 5.55], [3.061, 2.965, 1.255], [8.032, 4.36, 5.191], [2.322, 6.094, 10.275], [8.338, 7.164, 7.498], [8.696, 8.115, 2.266], [3.339, 3.332, 8.023], [0.323, 9.908, 10.4], [0.301, 5.05, 8.847], [0.679, 4.567, 4.676], [0.45, 1.874, 5.368], [2.733, 2.765, 4.692], [5.44, 2.889, 4.534], [3.669, 8.658, 3.478], [5.932, 2.434, 1.548], [8.3, 10.397, 8.436], [4.772, 0.833, 6.108], [6.39, 3.023, 6.928]], "Si": [[5.879, 1.941, 5.778], [1.704, 8.337, 7.219], [7.536, 2.242, 1.402], [3.183, 6.821, 0.971], [5.944, 6.036, 0.15], [1.454, 2.968, 1.306], [7.254, 0.244, 9.64], [6.775, 6.966, 7.917], [7.902, 3.077, 6.171], [3.164, 9.44, 2.151], [1.145, 0.62, 9.742], [7.675, 0.471, 4.05], [0.767, 5.591, 10.293], [9.468, 8.395, 3.704], [1.145, 3.024, 4.428]]}}, "structure_relaxed_by_dft": {"cubic_cell_side_angstrom": 10.548, "positions_angstrom": {"La": [[3.601, 5.699, 7.87], [5.739, 5.346, 4.812], [9.229, 8.365, 9.576], [10.521, 0.213, 2.131], [9.669, 0.202, 6.581], [9.575, 2.948, 9.563], [9.04, 5.591, 2.288], [6.306, 8.468, 2.19], [4.224, 1.695, 2.974], [4.56, 2.583, 9.889], [2.523, 1.551, 6.819], [9.85, 5.61, 6.464], [1.964, 6.916, 4.18], [4.87, 8.854, 5.572], [4.415, 9.256, 9.579]], "N": [[4.748, 7.165, 0.416], [7.577, 1.493, 5.441], [0.774, 1.831, 0.316], [8.85, 9.839, 4.344], [7.985, 1.481, 10.511]], "O": [[5.749, 0.646, 9.169], [6.021, 5.721, 7.177], [8.143, 1.3, 2.686], [10.233, 6.621, 0.387], [9.549, 6.925, 4.427], [1.336, 6.881, 6.531], [0.677, 4.38, 0.879], [6.149, 10.466, 3.792], [5.785, 8.213, 7.776], [9.1, 3.172, 7.235], [0.209, 8.884, 7.727], [2.812, 8.003, 8.316], [4.486, 10.081, 1.394], [2.267, 0.169, 2.506], [5.293, 4.726, 9.967], [7.147, 9.387, 10.492], [6.246, 7.471, 4.289], [6.838, 5.953, 1.523], [8.465, 3.572, 1.369], [0.489, 8.713, 3.341], [0.5, 1.221, 8.327], [2.518, 8.334, 1.112], [2.753, 0.51, 9.352], [2.983, 5.984, 2.327], [2.33, 9.453, 6.197], [7.027, 6.62, 9.552], [0.821, 2.646, 2.803], [3.874, 6.49, 5.601], [3.059, 2.986, 1.28], [8.017, 4.362, 5.188], [2.321, 6.072, 10.287], [8.331, 7.162, 7.491], [8.702, 8.096, 2.257], [3.316, 3.375, 8.01], [0.355, 9.911, 10.385], [0.279, 5.082, 8.859], [0.681, 4.572, 4.632], [0.41, 1.895, 5.341], [2.706, 2.75, 4.67], [5.413, 2.863, 4.582], [3.695, 8.658, 3.458], [5.946, 2.424, 1.538], [8.27, 10.415, 8.396], [4.776, 0.806, 6.173], [6.415, 2.981, 6.954]], "Si": [[5.881, 1.91, 5.805], [1.663, 8.358, 7.216], [7.545, 2.226, 1.402], [3.194, 6.805, 0.973], [5.964, 6.005, 0.136], [1.456, 2.975, 1.305], [7.263, 0.246, 9.635], [6.785, 6.926, 7.927], [7.907, 3.078, 6.173], [3.174, 9.44, 2.138], [1.161, 0.631, 9.727], [7.667, 0.459, 4.044], [0.759, 5.6, 10.305], [9.47, 8.389, 3.692], [1.129, 3.025, 4.402]]}}, "run_times": ["a learned potential's quench at 7 K/ps in LAMMPS, 4 melts to a run, 4 runs (399 to 402 atoms): 3,752 to 3,775 s each on 4 vCPUs (AMD EPYC).", "a learned potential's quench of 6 small cells in LAMMPS (78 atoms): 240 s on 4 vCPUs (AMD EPYC).", "r²SCAN relaxation, 6 runs (78 to 80 atoms): 29 to 71 s each on 16 vCPUs (AMD EPYC, Intel Xeon).", "r²SCAN single point, 6 runs (78 to 80 atoms): 7 to 15 s each on 16 vCPUs (AMD EPYC, Intel Xeon).", "HSE06 single point, 6 runs (78 to 80 atoms): 15 to 25 s each on 16 vCPUs (AMD EPYC, Intel Xeon)."]}